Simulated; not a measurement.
{"formula": "K2EuP4O12", "space_group": "I-4", "property": "magnetic ground state among collinear orders", "method": {"name": "r²SCAN", "program": "dft", "known_error": "On compounds whose moments are Eu's in our tests, it told rightly whether a magnet has a net moment or is an antiferromagnet in 40 of 65, gave a net moment to 25 of the 51 antiferromagnets, and gave moments to all 6 that have no magnetic order. Its competing phases and elements may have used any of our builds. Put on one zero, their energies agreed within 0.13 meV per atom in nine of ten, but about one magnetic run in fifty ended in another state."}, "notes": ["The moments are spins alone, and a site's is that within a sphere whose radius is about 0.4 of its atom's shortest bond.", "r²SCAN can make the volume of a compound of divalent Eu 5% too small.", "r²SCAN puts europium's filled 4f states too high, so the real gap may be much wider than r²SCAN's."], "caution": "Some of these results are doubtful; see the notes after them.", "structure": {"cell": {"a": 7.426, "c": 10.162}, "sites": [["K", "4e", 0, 0, 0.1735], ["Eu", "2c", 0, 0.5, 0.25], ["P", "8g", 0.1583, 0.22, 0.5341], ["O", "8g", 0.0542, 0.8043, 0.565], ["O", "8g", 0.1121, 0.6923, 0.0408], ["O", "8g", 0.189, 0.7523, 0.3365]], "relaxed_in": "r²SCAN", "starting_structure": "a guess, made by putting other elements into another crystal's structure, and relaxing or resizing it with learned potentials"}, "values": {"magnetic_order": "ferromagnetic", "kind_of_order_is_decided_in_this_method": false, "net_moment_μB_per_formula_unit": 7.0, "magnetisation_T": 0.29, "site_moments_μB": {"Eu": 6.77}, "list_of_orders": [{"order": "parallel spins", "energy_meV_per_magnetic_atom": 0}, {"order": "spins opposed in half of the Eu–Eu pairs at 7.31 Å and half at 7.43 Å", "energy_meV_per_magnetic_atom": 0.2}, {"order": "spins opposed in half of the Eu–Eu pairs at 7.31 Å and all at 7.43 Å", "energy_meV_per_magnetic_atom": 0.2}, {"order": "spins opposed in all of the Eu–Eu pairs at 7.31 Å and none at 7.43 Å", "energy_meV_per_magnetic_atom": 0.3}]}, "ground_state": {"method": "r²SCAN", "program": "dft", "energy_above_hull_meV_per_atom": 3}, "notes_on_the_results": {"notes": ["By their coarse meshes of k-points, the list's energies can be several meV off.", "The magnetic order is undecided, since the lowest states are too close to rank with confidence. One of them has opposed spins and no net moment, and the values are for another. The spins lie 7.3 Å or more apart and hardly couple, so they would be paramagnetic at all but the lowest temperatures.", "This is the lowest state found from four collinear starts. The list's distances and energies, per Eu, are from rougher runs with fewer k-points, on the structure relaxed from parallel spins. With the full k-points, and relaxed only where that promised a gain, the best other state lies 0.2 meV per Eu higher."]}}